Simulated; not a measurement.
{"reaction": "Ti(CH3O)Br3 + CH3OH → Ti(CH3O)2Br2 + HBr", "what": "Protolysis in the gas: the CH3O of CH3OH takes the place of Br on Ti, and that leaves with its H.", "about": "One reaction of two uncharged molecules in the gas. The first is a precursor for atomic layer or chemical vapour deposition, a fragment of one or the product of its earlier exchanges, and the other a co-reactant, etchant, by-product or radical that it may meet. Such reactions run where doses overlap, and are only analogues of those on a surface. The reaction was listed by rule, so the same pair may react faster in another way, and its molecules may never have been made. Each is taken as a monomer, though some, such as BH3 and many of Al's, dimerise. Formulas show which atoms are joined, and no multiple bonds.", "method": {"program": "PySCF 2.15.1, in Gaussian basis sets with density fitting. Elements beyond Kr have scalar-relativistic core potentials, and lighter ones no relativity.", "search": "The learned potential OrbMol-v2 searched each molecule's shapes, conformers and spins. It sought the path from random guesses with the bonds half made, and by drawing the free molecules together, and followed each saddle down on both sides. Isomers of one complex are taken to interconvert freely.", "structures": "The lowest few forms of each molecule and the lowest path's saddles were relaxed in ωB97X-D3(BJ), in def2-TZVP with def2-SVP on C and H. So were that path's intermediates, and the reactants' complex and the deepest one where the potential binds them by over 34 kJ/mol, in one whole spin. That functional also gave the harmonic vibrations (by finite differences), the dipoles, the Mayer bond orders and the Hirshfeld charges, whose free atoms are spherical, spin-restricted Hartree–Fock ones.", "energies": "Single points on those structures in def2-TZVPD, with no counterpoise correction. ωB97M-V is the main method, and each molecule has the spin that is lowest in it. Open shells are unrestricted, and so is a singlet saddle, pair's complex or molecule with a partly filled d shell, where ωB97X-D3(BJ) finds that lower. Those states were tested for stability only in that functional, from which the others start. The d⁰ molecules of Cr, Ru and Os were tested too, unless a doubt says otherwise, but are taken as open shells only where all four functionals prefer that by 8 kJ/mol or more, since exact exchange favours it. Other singlet molecules are restricted and untested. r²SCAN has no exact exchange, and usually puts barriers too low. Spin–orbit coupling is left out, but for the levels of free O, OH and halogen atoms, which are from separate first-order PBE0 runs in our DFT code.", "CCSD(T)": "On restricted Hartree–Fock orbitals with a frozen core, in def2-TZVPP, plus MP2's change on going to def2-QZVPP. It isn't extrapolated to a complete basis. Transition metals' outer s and p shells, and the d shells of Ga to Br and In to I, are correlated in these valence bases with no counterpoise correction, which overbinds their saddles and complexes (by up to 26 kJ/mol, or 39%, in a few tests in MP2).", "thermal_terms": "Ideal gases at 1 bar, of rigid rotors with unscaled harmonic vibrations, each in one conformer. The entropy of modes under about 100 cm⁻¹ is damped by Grimme's formula. All the methods share these terms.", "rates": "Transition-state theory from the free reactants over each saddle, with Eckart's tunnelling. That is in series with their meeting, as hard spheres 5 Å across, and with the products' parting, by detailed balance with such a meeting (or for a single product, with its falling apart at kT/h). They're forward rates, in the limit of high pressure, with any complex in a steady state. An error of 10 kJ/mol changes one eightfold at 300 °C. The shared entropies' error can be tenfold too, and isn't in the spread."}, "known_errors": ["Against measurements on small molecules, ωB97M-V missed three of our five marks. Its reaction enthalpies are off by 7 kJ/mol on average (8%) in 27 cases with no transition metal, which passed, and by 20 (24%) in 14 with one, which missed. Its 16 rates of abstraction are off threefold on average, which passed. Its 12 other rates are off twentyfold, and their changes between like cases by 106%, which missed. The worst are its only two of transition metals: Ti(NMe2)4 with NH3 is ten million times too slow, for no known reason, and Fe(CO)4 with H2, which changes spin, 20,000 times too fast. Its 20 activation energies are off by 7 kJ/mol (42%), which missed. In that order CCSD(T), which lacks that Ti case, is off by 6%, 16%, elevenfold, eightfold and 21%. Four more cases have no calculated rate. Nearly all the rates are of silanes and germanes, and none is of Mo, W, Ru, Rh or Ir, nor of an exchange between centres, a silylation, an addition to an oxo or a transfer of O.", "In 47 random cases with a rate, most of them small, a separate search from other random starts gave one over ten times higher in 1 (2%), by 300,000 times, and over ten times lower in 2.", "DFT refines only the potential's lowest saddle for a stage, unless that fails. "], "molecules": {"Ti(CH3O)Br3": {"spin": "singlet", "reacting_bonds": ["Ti–Br 2.33 Å, order 1.12"], "dipole_D": 3.88, "symmetry_number": 3}, "CH3OH": {"spin": "singlet", "reacting_bonds": ["H–O 0.96 Å, order 0.98"], "dipole_D": 1.78, "symmetry_number": 1}, "Ti(CH3O)2Br2": {"spin": "singlet", "reacting_bonds": ["Ti–O 1.74 Å, order 1.12"], "dipole_D": 4.59, "symmetry_number": 1}, "HBr": {"spin": "singlet", "reacting_bonds": ["H–Br 1.42 Å, order 0.99"], "dipole_D": 0.95, "symmetry_number": 1}}, "reaction_enthalpy_at_298_K_kJ_mol": {"ωB97M-V": -5.7, "PW6B95-D3(BJ)": 3.0, "PBE0-D3(BJ)": 2.9, "r²SCAN-D4": -1.2, "CCSD(T)": 0.4, "range": "8.7 kJ/mol, of values near zero", "signs": "differ"}, "of_which_zero_point_kJ_mol": -11.6, "reaction_entropy_at_298_K_J_mol_K": -2.2, "ωB97M-V_reaction_free_energy_at_1_bar_kJ_mol": {"100 °C": -4.5, "200 °C": -3.8, "300 °C": -3.1, "400 °C": -2.4}, "paths": [{"whole_spin": "singlet", "tries": 176, "path": "The lowest found. A lower one may exist.", "stages": [{"imaginary_mode_cm-1": "708i", "enthalpy_over_the_free_reactants_at_298_K_kJ_mol": {"ωB97M-V": 15.3, "PW6B95-D3(BJ)": 18.7, "PBE0-D3(BJ)": 11.1, "r²SCAN-D4": 4.2, "range": "14.5 kJ/mol, 118% of their mean size", "signs": "agree"}, "of_which_zero_point_kJ_mol": -11.1, "entropy_at_298_K_J_mol_K": -158.9, "parting": ["Ti–Br 3.09 Å, order 0.32", "H–O 1.30 Å, order 0.29"], "forming": ["Ti–O 1.87 Å, order 0.71", "H–Br 1.61 Å, order 0.64"], "charge_on_the_first_reactants_atoms_e": -0.07, "structure_Å": "Ti 0.00 0.00 0.00; Br -0.51 2.10 0.87; Br -2.88 -0.90 0.67; Br 2.01 0.32 -1.16; C 0.19 -2.11 2.24; H 0.88 -2.94 2.07; H -0.85 -2.47 2.22; H 0.39 -1.64 3.22; O 0.37 -1.15 1.22; C -1.04 -0.61 -2.87; H -0.02 -0.39 -3.23; H -1.33 -1.62 -3.20; H -1.74 0.13 -3.27; O -1.05 -0.56 -1.45; H -2.10 -0.82 -0.73"}], "lowest_complexes_found": [{"what": "the reactants' complex", "enthalpy_over_the_free_reactants_at_298_K_kJ_mol": {"ωB97M-V": -56.7, "PW6B95-D3(BJ)": -52.2, "PBE0-D3(BJ)": -51.2, "r²SCAN-D4": -53.5, "range": "5.5 kJ/mol, 10% of their mean size", "signs": "agree"}, "entropy_at_298_K_J_mol_K": -163.0, "parting": ["Ti–Br 2.42 Å, order 0.93", "H–O 0.97 Å, order 0.94"], "forming": ["Ti–O 2.20 Å, order 0.33", "H–Br 2.61 Å, order 0.03"], "charge_on_the_first_reactants_atoms_e": -0.2}]}], "rates": {"°C": [100, 200, 300, 400], "log10_rate_constant_cm3_per_molecule_and_s": {"ωB97M-V": [-16.8, -16.3, -15.9, -15.6], "PW6B95-D3(BJ)": [-17.3, -16.6, -16.2, -15.8], "PBE0-D3(BJ)": [-16.2, -15.8, -15.5, -15.3], "r²SCAN-D4": [-15.2, -15.0, -14.9, -14.7], "range": [2.1, 1.6, 1.3, 1.1]}, "ωB97M-V_log10_chance_per_collision": [-7.4, -6.9, -6.6, -6.3], "ωB97M-V_limited_at_300_°C_by": "a saddle", "ωB97M-V_tunnelling_factor_at_the_highest_saddle": [1.4, 1.2, 1.2, 1.1]}, "run_times": ["search over shapes, conformers and spins, with the learned potential OrbMol-v2, 4 runs (2 to 13 atoms): 12 to 43 s each on 4 vCPUs (AMD EPYC, Intel Xeon).", "ωB97X-D3(BJ) relaxations and vibrations, and single points in four functionals, in PySCF, 2 runs (9 to 13 atoms): 615 to 1,085 s each on 8 vCPUs (AMD EPYC).", "ωB97X-D3(BJ) relaxations and vibrations, and single points in four functionals, in PySCF, 2 runs (2 to 6 atoms): 10 to 31 s each on 4 vCPUs (AMD EPYC).", "search for a reaction's path, with the learned potential OrbMol-v2, 2 runs (15 atoms): 460 to 484 s each on 16 vCPUs (AMD EPYC).", "ωB97X-D3(BJ) saddle search and vibrations, and single points in four functionals, in PySCF (15 atoms): 2,430 s on 16 vCPUs (Intel Xeon).", "ωB97X-D3(BJ) relaxation of a complex, its vibrations, and single points in four functionals, in PySCF (15 atoms): 1,364 s on 16 vCPUs (AMD EPYC).", "CCSD(T) in a triple-zeta basis, and MP2 in that and a quadruple-zeta one, in PySCF (9 atoms): 2,738 s on 16 vCPUs (AMD EPYC).", "CCSD(T) in a triple-zeta basis, and MP2 in that and a quadruple-zeta one, in PySCF, 2 runs (2 to 6 atoms): 6 to 21 s each on 4 vCPUs (AMD EPYC).", "CCSD(T) in a triple-zeta basis, and MP2 in that and a quadruple-zeta one, in PySCF (13 atoms): 2,612 s on 32 vCPUs (AMD EPYC)."]}